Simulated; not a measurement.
{"formula": "EuGdAl3O7", "space_group": "P2_1", "property": "effective masses", "method": {"name": "r²SCAN without spin–orbit coupling or phonons, as the bare bands' conductivity masses, averaged over each edge's carriers at 300 K", "program": "The DFT code and BoltzTraP2 26.3.1", "known_error": "We have no test on magnets or on bands as narrow as its holes', whose masses depend strongly on the functional, and whose real carriers often hop as small polarons."}, "notes": ["A carrier's mass is the harmonic mean over directions.", "The distance to the next band is the least at one k-point, among the states within 0.1 eV of the edge.", "A density-of-states mass is that of one band with both spins which would hold as many carriers.", "Spin–orbit coupling on its heavy atoms can change the masses markedly.", "The moments are held in their order, which a real crystal may have lost at 300 K. Another order, even of nearly the same energy, can halve or double a heavy mass.", "Values are capped at 50 mₑ. A heavier mass is only rough, and the interpolation's noise can make it far too light.", "r²SCAN puts europium's filled 4f states too high, so the holes here may be theirs where a real crystal's aren't.", "Coordinates of k are in the reciprocal axes of the conventional cell.", "The remaining notes are on the crystal's structure and ground state.", "r²SCAN can make the volume of a compound of divalent Eu 5% too small.", "r²SCAN puts europium's filled 4f states too high, so the real gap may be much wider than r²SCAN's.", "r²SCAN can choose the wrong magnetic order, or give one to a crystal that really has none."], "caution": "Some of these results are doubtful; see the notes after them.", "structure": {"cell": {"a": 5.129, "b": 7.788, "c": 7.82, "beta": 90.61}, "sites": [["Eu", "2a", 0.0094, 0, 0.0863], ["Gd", "2a", 0.0105, 0.3274, 0.4063], ["Al", "2a", 0.4591, 0.522, 0.5971], ["Al", "2a", 0.4628, 0.8087, 0.8833], ["Al", "2a", 0.4966, 0.1648, 0.7461], ["O", "2a", 0.2011, 0.3051, 0.1345], ["O", "2a", 0.203, 0.0227, 0.41], ["O", "2a", 0.2884, 0.5797, 0.4071], ["O", "2a", 0.2978, 0.9978, 0.8194], ["O", "2a", 0.3087, 0.3239, 0.6421], ["O", "2a", 0.3176, 0.6651, 0.7395], ["O", "2a", 0.3325, 0.757, 0.0829]], "relaxed_in": "r²SCAN", "starting_structure": "a guess, made by putting other elements into another crystal's structure, and relaxing or resizing it with learned potentials"}, "values": {"electron_mass_mₑ": 0.77, "electron_masses_by_direction_mₑ": {"at 14° from c": 0.79, "across that direction": 0.77}, "electron_density_of_states_mass_mₑ": 0.44, "effective_density_of_conduction_states_at_300_K_per_cm3": 7.3e+18, "conduction_bottom_at": "Γ", "distance_to_the_next_conduction_band_of_its_spin_eV": 0.13, "distance_to_the_conduction_bottom_of_the_other_spin_eV": 0.07, "hole_mass_mₑ": "over 50", "hole_masses_by_direction_mₑ": {"along b": "over 50", "at 5° from the normal to the bc plane": "over 50", "at 5° from c": "over 50"}, "hole_density_of_states_mass_mₑ": 44, "effective_density_of_valence_states_at_300_K_per_cm3": 7.4e+21, "valence_top_at": "zone-boundary point k = (0.5, 0, −0.5)", "distance_to_the_next_valence_band_of_its_spin_eV": 0.0, "distance_to_the_valence_top_of_the_other_spin_eV": "over 3"}, "ground_state": {"method": "r²SCAN", "program": "dft", "energy_above_hull_meV_per_atom": 8, "magnetic_order": "ferrimagnetic"}, "notes_on_the_results": {"notes": ["The valence band comes within 0.02 eV of its top at Γ too.", "Holes, whose edge lies at the zone-boundary point k = (0.5, 0, −0.5): 140 mₑ along b, 1100 at 5° from the normal to the bc plane and 2400 at 5° from c, with a harmonic mean of 350. Their band comes within 0.02 eV of that edge at Γ, where the gap counts as direct. Their density-of-states mass, that of one band with both spins which would hold as many carriers as all their valleys do, is 44.3 mₑ. Two bands of one spin meet at the edge, to within 5 meV. The other spin's edge lies about 4.63 eV lower.", "The gap of these bands, 0.24 eV, is well under HSE06's, 2.00, so their edges may be other states than the real ones, or have other shapes.", "A check of the slopes at some points suggests that the interpolation makes the holes about 12% too heavy."]}, "run_times": {"this_property": ["r²SCAN single point with band energies, 8 runs (24 atoms, 300 k-points, spin-polarised): from 83 s (bands at 78 k-points) to 3.0 min (bands at 160 k-points) on 16 vCPUs (Intel Xeon), summing to 16 min.", "BoltzTraP2, band interpolation and Boltzmann transport (24 atoms, 30 bands, 212 irreducible k-points): 9 s on 4 vCPUs (Intel Xeon).", "Together these used 4.3 vCPU-hours."]}}